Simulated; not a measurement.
{"series": "Reactions with HF in the gas: protolysis, by its H–F, at a precursor's CH3", "what_changes": "the precursor, which may be a fragment of one or the product of its earlier exchanges, and may never have been made", "about": "These values are gathered from the members' own records, and the series may have further members that aren't given here. A pair of members is compared in the methods that have both. The methods disagree on it if two put it in opposite orders, each by more than any stated margin, and it's otherwise too close to tell if one is within that margin. Signs are counted likewise. A percentage is null where the mean size is within the margin. Agreement between methods doesn't show that they're right.", "quantities": [{"quantity": "the reaction's enthalpy at 298 K, in kJ/mol", "methods_and_checks": ["Single points in def2-TZVPD in PySCF, on ωB97X-D3(BJ) structures (or in a few cases ωB97X-V's) that the learned potential OrbMol-v2 proposed, with harmonic thermal terms. Each is one reaction of free molecules in the gas, which was listed by rule, and the pair may react faster in another way. Against measurements on small molecules, ωB97M-V missed three of our five marks. Its reaction enthalpies are off by 7 kJ/mol on average (8%) in 27 cases with no transition metal, which passed, and by 20 (24%) in 14 with one, which missed. Its 16 rates of abstraction are off threefold on average, which passed. Its 12 other rates are off twentyfold, and their changes between like cases by 106%, which missed. The worst are its only two of transition metals: Ti(NMe2)4 with NH3 is ten million times too slow, for no known reason, and Fe(CO)4 with H2, which changes spin, 20,000 times too fast. Its 20 activation energies are off by 7 kJ/mol (42%), which missed. In that order CCSD(T), which lacks that Ti case, is off by 6%, 16%, elevenfold, eightfold and 21%. Four more cases have no calculated rate. Nearly all the rates are of silanes and germanes, and none is of Mo, W, Ru, Rh or Ir, nor of an exchange between centres, a silylation, an addition to an oxo or a transfer of O."], "members": [{"member": "Al(CH3)2F + HF → Al(CH3)F2 + CH4", "note": "Its own record has doubts.", "ωB97M-V": -184.5, "PW6B95-D3(BJ)": -187.5, "PBE0-D3(BJ)": -178.3, "r²SCAN-D4": -190.5}, {"member": "Al(CH3)ClF + HF → AlClF2 + CH4", "note": "Its own record has doubts.", "ωB97M-V": -160.8, "PW6B95-D3(BJ)": -163.5, "PBE0-D3(BJ)": -154.4, "r²SCAN-D4": -168.1}, {"member": "Al(CH3)F2 + HF → AlF3 + CH4", "note": "Its own record has doubts.", "ωB97M-V": -158.0, "PW6B95-D3(BJ)": -160.9, "PBE0-D3(BJ)": -152.4, "r²SCAN-D4": -165.7}, {"member": "Al(CH3CH(CH3)O)(CH3)F + HF → Al(CH3CH(CH3)O)F2 + CH4", "note": "Its own record has doubts.", "ωB97M-V": -165.0, "PW6B95-D3(BJ)": -168.5, "PBE0-D3(BJ)": -159.8, "r²SCAN-D4": -172.6}, {"member": "AlH(CH3)F + HF → AlHF2 + CH4", "note": "Its own record has doubts.", "ωB97M-V": -181.2, "PW6B95-D3(BJ)": -183.8, "PBE0-D3(BJ)": -174.6, "r²SCAN-D4": -186.9}, {"member": "BF(CH3)2 + HF → BF2CH3 + CH4", "ωB97M-V": -151.0, "PW6B95-D3(BJ)": -155.7, "PBE0-D3(BJ)": -146.5, "r²SCAN-D4": -156.2}, {"member": "BF2CH3 + HF → BF3 + CH4", "ωB97M-V": -124.2, "PW6B95-D3(BJ)": -128.8, "PBE0-D3(BJ)": -120.8, "r²SCAN-D4": -130.2}, {"member": "Ga(CH3)2F + HF → Ga(CH3)F2 + CH4", "ωB97M-V": -99.0, "PW6B95-D3(BJ)": -103.0, "PBE0-D3(BJ)": -95.1, "r²SCAN-D4": -106.3}, {"member": "Ga(CH3)F2 + HF → GaF3 + CH4", "ωB97M-V": -53.6, "PW6B95-D3(BJ)": -56.2, "PBE0-D3(BJ)": -49.9, "r²SCAN-D4": -61.1}, {"member": "In(CH3)2F + HF → In(CH3)F2 + CH4", "ωB97M-V": -78.6, "PW6B95-D3(BJ)": -81.9, "PBE0-D3(BJ)": -74.1, "r²SCAN-D4": -86.6}, {"member": "In(CH3)F2 + HF → InF3 + CH4", "ωB97M-V": -30.2, "PW6B95-D3(BJ)": -30.7, "PBE0-D3(BJ)": -24.8, "r²SCAN-D4": -37.2}, {"member": "Pt(CH3)(cod)F + HF → Pt(cod)F2 + CH4 (cod is 1,5-cyclooctadiene, C8H12)", "ωB97M-V": -23.9, "PW6B95-D3(BJ)": -29.0, "PBE0-D3(BJ)": -22.5, "r²SCAN-D4": -38.7}, {"member": "Pt(CH3)2CpF + HF → Pt(CH3)CpF2 + CH4 (Cp is cyclopentadienyl, C5H5)", "note": "Its own record has doubts.", "ωB97M-V": 30.0, "PW6B95-D3(BJ)": 23.8, "PBE0-D3(BJ)": 31.6, "r²SCAN-D4": 12.6}, {"member": "Pt(CH3)CpF2 + HF → PtCpF3 + CH4 (Cp is cyclopentadienyl, C5H5)", "ωB97M-V": 63.7, "PW6B95-D3(BJ)": 56.9, "PBE0-D3(BJ)": 62.2, "r²SCAN-D4": 42.9}, {"member": "Pt(CH3)F(CO)2 + HF → PtF2(CO)2 + CH4", "ωB97M-V": 0.5, "PW6B95-D3(BJ)": -4.8, "PBE0-D3(BJ)": 0.5, "r²SCAN-D4": -19.0}, {"member": "Pt(MeCp)(CH3)2F + HF → Pt(MeCp)(CH3)F2 + CH4 (MeCp is methylcyclopentadienyl, C6H7)", "note": "Its own record has doubts.", "ωB97M-V": 23.5, "PW6B95-D3(BJ)": 16.8, "PBE0-D3(BJ)": 24.5, "r²SCAN-D4": 5.1}, {"member": "Pt(MeCp)(CH3)F2 + HF → Pt(MeCp)F3 + CH4 (MeCp is methylcyclopentadienyl, C6H7)", "ωB97M-V": 56.0, "PW6B95-D3(BJ)": 49.9, "PBE0-D3(BJ)": 55.5, "r²SCAN-D4": 36.2}, {"member": "SiClF(CH3)2 + HF → SiClF2CH3 + CH4", "ωB97M-V": -143.3, "PW6B95-D3(BJ)": -146.0, "PBE0-D3(BJ)": -135.2, "r²SCAN-D4": -149.5}, {"member": "SiClF2CH3 + HF → SiClF3 + CH4", "ωB97M-V": -126.5, "PW6B95-D3(BJ)": -129.1, "PBE0-D3(BJ)": -118.9, "r²SCAN-D4": -133.1}, {"member": "SiF(CH3)2(N(CH3)2) + HF → SiF2(CH3)(N(CH3)2) + CH4", "ωB97M-V": -156.3, "PW6B95-D3(BJ)": -159.7, "PBE0-D3(BJ)": -148.9, "r²SCAN-D4": -163.1}, {"member": "SiF(CH3)3 + HF → SiF2(CH3)2 + CH4", "ωB97M-V": -157.1, "PW6B95-D3(BJ)": -160.1, "PBE0-D3(BJ)": -149.3, "r²SCAN-D4": -162.9}, {"member": "SiF2(CH3)(N(CH3)2) + HF → SiF3N(CH3)2 + CH4", "ωB97M-V": -143.0, "PW6B95-D3(BJ)": -146.3, "PBE0-D3(BJ)": -136.1, "r²SCAN-D4": -149.8}, {"member": "SiF2(CH3)2 + HF → SiF3CH3 + CH4", "ωB97M-V": -148.8, "PW6B95-D3(BJ)": -151.7, "PBE0-D3(BJ)": -141.6, "r²SCAN-D4": -155.0}, {"member": "SiF3CH3 + HF → SiF4 + CH4", "ωB97M-V": -125.2, "PW6B95-D3(BJ)": -128.1, "PBE0-D3(BJ)": -118.7, "r²SCAN-D4": -132.4}, {"member": "SiHF(CH3)2 + HF → SiHF2CH3 + CH4", "ωB97M-V": -151.3, "PW6B95-D3(BJ)": -154.0, "PBE0-D3(BJ)": -143.3, "r²SCAN-D4": -156.5}, {"member": "SiHF2CH3 + HF → SiHF3 + CH4", "ωB97M-V": -143.8, "PW6B95-D3(BJ)": -146.3, "PBE0-D3(BJ)": -136.3, "r²SCAN-D4": -149.6}, {"member": "Sn(CH3)2F2 + HF → Sn(CH3)F3 + CH4", "ωB97M-V": -61.2, "PW6B95-D3(BJ)": -64.3, "PBE0-D3(BJ)": -56.5, "r²SCAN-D4": -70.3}, {"member": "Sn(CH3)3F + HF → Sn(CH3)2F2 + CH4", "ωB97M-V": -89.5, "PW6B95-D3(BJ)": -93.9, "PBE0-D3(BJ)": -84.9, "r²SCAN-D4": -99.5}, {"member": "Sn(CH3)F3 + HF → SnF4 + CH4", "ωB97M-V": -16.8, "PW6B95-D3(BJ)": -17.8, "PBE0-D3(BJ)": -11.7, "r²SCAN-D4": -25.9}, {"member": "Ta(CH3)2Cl2F + HF → Ta(CH3)Cl2F2 + CH4", "ωB97M-V": -178.4, "PW6B95-D3(BJ)": -179.3, "PBE0-D3(BJ)": -170.9, "r²SCAN-D4": -187.7}, {"member": "Ta(CH3)Cl2F2 + HF → TaCl2F3 + CH4", "ωB97M-V": -161.4, "PW6B95-D3(BJ)": -162.5, "PBE0-D3(BJ)": -155.6, "r²SCAN-D4": -171.3}, {"member": "W(CH3)5F + HF → W(CH3)4F2 + CH4", "ωB97M-V": -156.5, "PW6B95-D3(BJ)": -158.0, "PBE0-D3(BJ)": -150.6, "r²SCAN-D4": -168.5}], "agreement": {"margin": 4.0, "all methods": {"on_each_member's_sign": {"agree": 31, "disagree": 0, "too_close_to_tell": 1}, "on_each_pair's_order": {"agree": 463, "disagree": 0, "too_close_to_tell": 33}}, "PW6B95-D3(BJ) against ωB97M-V": {"on_each_member's_sign": {"agree": 31, "disagree": 0, "too_close_to_tell": 1}, "on_each_pair's_order": {"agree": 467, "disagree": 0, "too_close_to_tell": 29}, "mean_difference": -3.39, "mean_absolute_difference_as_percent_of_the_mean_size": 3.1, "mean_absolute_difference_in_changes_between_members_as_percent_of_their_mean_size": 2.2}, "PBE0-D3(BJ) against ωB97M-V": {"on_each_member's_sign": {"agree": 31, "disagree": 0, "too_close_to_tell": 1}, "on_each_pair's_order": {"agree": 470, "disagree": 0, "too_close_to_tell": 26}, "mean_difference": 4.94, "mean_absolute_difference_as_percent_of_the_mean_size": 4.6, "mean_absolute_difference_in_changes_between_members_as_percent_of_their_mean_size": 3.5}, "r²SCAN-D4 against ωB97M-V": {"on_each_member's_sign": {"agree": 31, "disagree": 0, "too_close_to_tell": 1}, "on_each_pair's_order": {"agree": 470, "disagree": 0, "too_close_to_tell": 26}, "mean_difference": -9.44, "mean_absolute_difference_as_percent_of_the_mean_size": 8.5, "mean_absolute_difference_in_changes_between_members_as_percent_of_their_mean_size": 5.8}}}, {"quantity": "the enthalpy of the fastest path's highest saddle over the free reactants at 298 K, in kJ/mol", "methods_and_checks": ["Single points in def2-TZVPD in PySCF, on ωB97X-D3(BJ) structures (or in a few cases ωB97X-V's) that the learned potential OrbMol-v2 proposed, with harmonic thermal terms. Each is one reaction of free molecules in the gas, which was listed by rule, and the pair may react faster in another way. Against measurements on small molecules, ωB97M-V missed three of our five marks. Its reaction enthalpies are off by 7 kJ/mol on average (8%) in 27 cases with no transition metal, which passed, and by 20 (24%) in 14 with one, which missed. Its 16 rates of abstraction are off threefold on average, which passed. Its 12 other rates are off twentyfold, and their changes between like cases by 106%, which missed. The worst are its only two of transition metals: Ti(NMe2)4 with NH3 is ten million times too slow, for no known reason, and Fe(CO)4 with H2, which changes spin, 20,000 times too fast. Its 20 activation energies are off by 7 kJ/mol (42%), which missed. In that order CCSD(T), which lacks that Ti case, is off by 6%, 16%, elevenfold, eightfold and 21%. Four more cases have no calculated rate. Nearly all the rates are of silanes and germanes, and none is of Mo, W, Ru, Rh or Ir, nor of an exchange between centres, a silylation, an addition to an oxo or a transfer of O."], "members": [{"member": "Al(CH3)2F + HF → Al(CH3)F2 + CH4", "note": "Its own record has doubts.", "ωB97M-V": -25.3, "PW6B95-D3(BJ)": -24.3, "PBE0-D3(BJ)": -29.9, "r²SCAN-D4": -40.5}, {"member": "Al(CH3)ClF + HF → AlClF2 + CH4", "note": "Its own record has doubts.", "ωB97M-V": -21.5, "PW6B95-D3(BJ)": -20.3, "PBE0-D3(BJ)": -26.6, "r²SCAN-D4": -38.4}, {"member": "Al(CH3)F2 + HF → AlF3 + CH4", "note": "Its own record has doubts.", "ωB97M-V": -23.0, "PW6B95-D3(BJ)": -22.2, "PBE0-D3(BJ)": -28.4, "r²SCAN-D4": -40.8}, {"member": "Al(CH3CH(CH3)O)(CH3)F + HF → Al(CH3CH(CH3)O)F2 + CH4", "note": "Its own record has doubts.", "ωB97M-V": -18.4, "PW6B95-D3(BJ)": -17.2, "PBE0-D3(BJ)": -23.6, "r²SCAN-D4": -35.1}, {"member": "AlH(CH3)F + HF → AlHF2 + CH4", "note": "Its own record has doubts.", "ωB97M-V": -24.4, "PW6B95-D3(BJ)": -23.8, "PBE0-D3(BJ)": -29.5, "r²SCAN-D4": -40.4}, {"member": "BF(CH3)2 + HF → BF2CH3 + CH4", "ωB97M-V": 86.7, "PW6B95-D3(BJ)": 86.5, "PBE0-D3(BJ)": 78.7, "r²SCAN-D4": 68.1}, {"member": "BF2CH3 + HF → BF3 + CH4", "ωB97M-V": 101.0, "PW6B95-D3(BJ)": 101.1, "PBE0-D3(BJ)": 92.6, "r²SCAN-D4": 82.4}, {"member": "Ga(CH3)2F + HF → Ga(CH3)F2 + CH4", "ωB97M-V": 26.5, "PW6B95-D3(BJ)": 28.1, "PBE0-D3(BJ)": 20.5, "r²SCAN-D4": 6.6}, {"member": "Ga(CH3)F2 + HF → GaF3 + CH4", "ωB97M-V": 47.3, "PW6B95-D3(BJ)": 49.5, "PBE0-D3(BJ)": 40.9, "r²SCAN-D4": 26.0}, {"member": "In(CH3)2F + HF → In(CH3)F2 + CH4", "ωB97M-V": 28.1, "PW6B95-D3(BJ)": 30.8, "PBE0-D3(BJ)": 24.0, "r²SCAN-D4": 10.0}, {"member": "In(CH3)F2 + HF → InF3 + CH4", "ωB97M-V": 56.5, "PW6B95-D3(BJ)": 60.5, "PBE0-D3(BJ)": 52.7, "r²SCAN-D4": 38.1}, {"member": "Pt(CH3)(cod)F + HF → Pt(cod)F2 + CH4 (cod is 1,5-cyclooctadiene, C8H12)", "ωB97M-V": 120.2, "PW6B95-D3(BJ)": 119.7, "PBE0-D3(BJ)": 113.7, "r²SCAN-D4": 96.8}, {"member": "Pt(CH3)2CpF + HF → Pt(CH3)CpF2 + CH4 (Cp is cyclopentadienyl, C5H5)", "note": "Its own record has doubts.", "ωB97M-V": 151.6, "PW6B95-D3(BJ)": 153.1, "PBE0-D3(BJ)": 140.9, "r²SCAN-D4": 119.9}, {"member": "Pt(CH3)CpF2 + HF → PtCpF3 + CH4 (Cp is cyclopentadienyl, C5H5)", "ωB97M-V": 212.9, "PW6B95-D3(BJ)": 202.5, "PBE0-D3(BJ)": 210.2, "r²SCAN-D4": 187.3}, {"member": "Pt(MeCp)(CH3)2F + HF → Pt(MeCp)(CH3)F2 + CH4 (MeCp is methylcyclopentadienyl, C6H7)", "note": "Its own record has doubts.", "ωB97M-V": 153.8, "PBE0-D3(BJ)": 141.9, "r²SCAN-D4": 120.2}, {"member": "Pt(MeCp)(CH3)F2 + HF → Pt(MeCp)F3 + CH4 (MeCp is methylcyclopentadienyl, C6H7)", "ωB97M-V": 163.6, "PW6B95-D3(BJ)": 156.1, "PBE0-D3(BJ)": 148.4, "r²SCAN-D4": 120.6}, {"member": "SiClF(CH3)2 + HF → SiClF2CH3 + CH4", "ωB97M-V": 136.6, "PW6B95-D3(BJ)": 136.1, "PBE0-D3(BJ)": 132.7, "r²SCAN-D4": 120.5}, {"member": "SiClF2CH3 + HF → SiClF3 + CH4", "ωB97M-V": 145.8, "PW6B95-D3(BJ)": 145.1, "PBE0-D3(BJ)": 140.8, "r²SCAN-D4": 128.0}, {"member": "SiF(CH3)2(N(CH3)2) + HF → SiF2(CH3)(N(CH3)2) + CH4", "ωB97M-V": 115.3, "PW6B95-D3(BJ)": 114.2, "PBE0-D3(BJ)": 111.9, "r²SCAN-D4": 97.6}, {"member": "SiF(CH3)3 + HF → SiF2(CH3)2 + CH4", "ωB97M-V": 118.2, "PW6B95-D3(BJ)": 117.8, "PBE0-D3(BJ)": 114.9, "r²SCAN-D4": 102.9}, {"member": "SiF2(CH3)(N(CH3)2) + HF → SiF3N(CH3)2 + CH4", "ωB97M-V": 124.9, "PW6B95-D3(BJ)": 123.4, "PBE0-D3(BJ)": 120.8, "r²SCAN-D4": 106.7}, {"member": "SiF2(CH3)2 + HF → SiF3CH3 + CH4", "ωB97M-V": 130.2, "PW6B95-D3(BJ)": 129.6, "PBE0-D3(BJ)": 125.6, "r²SCAN-D4": 112.7}, {"member": "SiF3CH3 + HF → SiF4 + CH4", "ωB97M-V": 142.3, "PW6B95-D3(BJ)": 141.2, "PBE0-D3(BJ)": 136.7, "r²SCAN-D4": 122.9}, {"member": "SiHF(CH3)2 + HF → SiHF2CH3 + CH4", "ωB97M-V": 118.4, "PW6B95-D3(BJ)": 117.6, "PBE0-D3(BJ)": 114.0, "r²SCAN-D4": 102.8}, {"member": "SiHF2CH3 + HF → SiHF3 + CH4", "ωB97M-V": 127.3, "PW6B95-D3(BJ)": 126.2, "PBE0-D3(BJ)": 121.7, "r²SCAN-D4": 109.4}, {"member": "Sn(CH3)2F2 + HF → Sn(CH3)F3 + CH4", "ωB97M-V": 93.0, "PW6B95-D3(BJ)": 94.4, "PBE0-D3(BJ)": 88.0, "r²SCAN-D4": 69.9}, {"member": "Sn(CH3)3F + HF → Sn(CH3)2F2 + CH4", "ωB97M-V": 68.3, "PW6B95-D3(BJ)": 68.6, "PBE0-D3(BJ)": 63.5, "r²SCAN-D4": 46.4}, {"member": "Sn(CH3)F3 + HF → SnF4 + CH4", "ωB97M-V": 117.5, "PW6B95-D3(BJ)": 120.5, "PBE0-D3(BJ)": 112.4, "r²SCAN-D4": 93.0}, {"member": "Ta(CH3)2Cl2F + HF → Ta(CH3)Cl2F2 + CH4", "ωB97M-V": 11.6, "PW6B95-D3(BJ)": 13.7, "PBE0-D3(BJ)": 9.9, "r²SCAN-D4": -4.8}, {"member": "Ta(CH3)Cl2F2 + HF → TaCl2F3 + CH4", "ωB97M-V": 10.7, "PW6B95-D3(BJ)": 12.5, "PBE0-D3(BJ)": 7.8, "r²SCAN-D4": -7.2}, {"member": "W(CH3)5F + HF → W(CH3)4F2 + CH4", "ωB97M-V": 15.2, "PW6B95-D3(BJ)": 13.1, "PBE0-D3(BJ)": 15.6, "r²SCAN-D4": -3.9}], "agreement": {"margin": 4.0, "all methods": {"on_each_member's_sign": {"agree": 28, "disagree": 2, "too_close_to_tell": 1}, "on_each_pair's_order": {"agree": 423, "disagree": 4, "too_close_to_tell": 38}}, "PBE0-D3(BJ) against ωB97M-V": {"on_each_member's_sign": {"agree": 31, "disagree": 0}, "on_each_pair's_order": {"agree": 438, "disagree": 0, "too_close_to_tell": 27}, "mean_difference": -5.42, "mean_absolute_difference_as_percent_of_the_mean_size": 6.2, "mean_absolute_difference_in_changes_between_members_as_percent_of_their_mean_size": 3.9}, "r²SCAN-D4 against ωB97M-V": {"on_each_member's_sign": {"agree": 28, "disagree": 2, "too_close_to_tell": 1}, "on_each_pair's_order": {"agree": 425, "disagree": 3, "too_close_to_tell": 37}, "mean_difference": -20.4, "mean_absolute_difference_as_percent_of_the_mean_size": 23.1, "mean_absolute_difference_in_changes_between_members_as_percent_of_their_mean_size": 7.4}, "PW6B95-D3(BJ) against ωB97M-V": {"on_each_member's_sign": {"agree": 30, "disagree": 0}, "on_each_pair's_order": {"agree": 409, "disagree": 0, "too_close_to_tell": 26}, "mean_difference": -0.1, "mean_absolute_difference_as_percent_of_the_mean_size": 2.1, "mean_absolute_difference_in_changes_between_members_as_percent_of_their_mean_size": 3.6}}}]}